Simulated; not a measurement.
{"formula": "ZrMn2Pt9", "space_group": "P4/mmm", "property": "magnetic ground state among collinear orders", "method": {"name": "r²SCAN", "program": "dft", "known_error": "On metals of V to Ni other than oxides and halides in our tests, it told rightly whether a magnet has a net moment or is an antiferromagnet in 82 of 96, made strong magnets' net moments 14% too large on average, and gave moments to 13 of 22 that have no magnetic order. Its competing phases and elements may have used any of our builds. Put on one zero, their energies agreed within 0.13 meV per atom in nine of ten, but about one magnetic run in fifty ended in another state."}, "notes": ["The moments are spins alone, and a site's is that within a sphere whose radius is about 0.4 of its atom's shortest bond.", "A label such as Pt1 counts that element's sites, in the structure's order.", "The values with spin–orbit coupling rest on a further run, with no atom moved and the spins started along c. All the others leave it out.", "The polarisation is averaged over about 0.1 eV.", "Moments that are too large can reverse the polarisation's sign, as they do in iron.", "In our tests r²SCAN made most magnetic metals' net moments too large, a few by over half. A weak moment can be several times too large, and even a large one may not be real."], "caution": "Some of these results are doubtful; see the notes after them.", "values": {"magnetic_order": "ferromagnetic", "kind_of_order_is_decided_in_this_method": true, "net_moment_μB_per_formula_unit": 9.37, "magnetisation_T": 0.59, "site_moments_μB": {"Zr": -0.03, "Mn": 4.11, "Pt1": 0.04, "Pt2": 0.24, "Pt3": 0.19, "Pt4": 0.11}, "spin_polarisation_at_fermi_level_percent": 24, "with_spin_orbit": {"sizes_of_spin_moments_μB": {"Mn": 4.09, "Pt": {"from": 0.05, "to": 0.22}}, "net_spin_moment_μB_per_formula_unit": 9.34}, "without_it_on_the_same_k_points": {"sizes_of_spin_moments_μB": {"Mn": 4.1, "Pt": {"from": 0.05, "to": 0.23}}, "net_spin_moment_μB_per_formula_unit": 9.39}, "list_of_orders": [{"order": "parallel spins", "energy_meV_per_magnetic_atom": 0}, {"order": "spins opposed in none of the Mn–Mn pairs at 3.81 Å, none at 3.95 Å and all at 8.02 Å", "energy_meV_per_magnetic_atom": 15.9}, {"order": "spins opposed in all of the Mn–Mn pairs at 3.81 Å, none at 3.95 Å and none at 8.02 Å", "energy_meV_per_magnetic_atom": 16.4}, {"order": "spins opposed in all of the Mn–Mn pairs at 3.81 Å, none at 3.95 Å and all at 8.02 Å", "energy_meV_per_magnetic_atom": 25}]}, "structure": {"cell": {"a": 3.954, "c": 11.832}, "sites": [["Zr", "1a", 0, 0, 0], ["Mn", "2g", 0, 0, 0.339], ["Pt", "1c", 0.5, 0.5, 0], ["Pt", "2e", 0, 0.5, 0.5], ["Pt", "2h", 0.5, 0.5, 0.3354], ["Pt", "4i", 0, 0.5, 0.171]], "relaxed_in": "r²SCAN", "starting_structure": "a guess, made by putting other elements into another crystal's structure, and relaxing or resizing it with learned potentials"}, "ground_state": {"method": "r²SCAN", "program": "dft", "energy_above_hull_meV_per_atom": 8}, "notes_on_the_results": {"notes": ["By their coarse meshes of k-points, the list's energies can be several meV off.", "This is the lowest state found from 13 collinear starts. The list's distances and energies, per Mn, are from rougher runs with fewer k-points, on the structure relaxed from parallel spins. With the two compared states relaxed and with the full k-points, the best other state lies 13.3 meV per Mn higher. The list leaves out further states, from +33 up."]}}